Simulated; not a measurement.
{"series": "Adsorption of GeH4 on monoclinic HfO₂(-111)", "what_changes": "how the surface is ended", "about": "These values are gathered from the members' own records, and the series may have further members that aren't given here. A pair of members is compared in the methods that have both. The methods disagree on it if two put it in opposite orders, each by more than any stated margin, and it's otherwise too close to tell if one is within that margin. Signs are counted likewise. A percentage is null where the mean size is within the margin. Agreement between methods doesn't show that they're right.", "quantities": [{"quantity": "adsorption energy, in eV", "methods_and_checks": ["Plane-wave PAW DFT, with one adsorbate in a periodic slab's cell. A learned potential proposed the poses, r²SCAN+rVV10 relaxed the best, and the other functionals took its lowest structure, which they relaxed again on metals and left as it was elsewhere, so another form may be lower in them. Each value is for the lowest structure found in which the adsorbate stays whole, counted from the clean slab and the free adsorbate, and is negative for binding. A member that reacted in every start, or in effect in its lowest structure, is missing. Reactions weren't searched for and no barrier was calculated, so a member with no remark on a lower product may be only metastable too. Members can also differ in their cell, as each one's coverage shows, and unlike surfaces in their slab's thickness and in how fully they're ended."], "members": [{"member": "bare monoclinic HfO₂(-111)", "note": "0.8 per nm²; H partly bonded to the surface's Hf at 2.43 Å; its class is unchecked against measurements", "r²SCAN+rVV10": -0.48, "rev-vdW-DF2": -0.37, "RPBE-D3": -0.36, "HSE06-D3": -0.54, "ωB97M-V": -0.5}, {"member": "chlorinated monoclinic HfO₂(-111), with 2.3 terminal Cl and 6.9 bridging Cl per nm²", "note": "0.8 per nm²; no bond to the surface; its class is unchecked against measurements", "r²SCAN+rVV10": -0.19, "rev-vdW-DF2": -0.18, "RPBE-D3": -0.22, "HSE06-D3": -0.29, "ωB97M-V": -0.23}, {"member": "fluorinated monoclinic HfO₂(-111), with 18.3 F per nm²", "note": "0.8 per nm²; H partly bonded to the surface's Hf at 2.38 Å; counted from a metastable form of the clean slab; its class is unchecked against measurements", "r²SCAN+rVV10": -0.32, "rev-vdW-DF2": -0.22, "RPBE-D3": -0.17, "HSE06-D3": -0.38, "ωB97M-V": -0.34}, {"member": "hydroxylated monoclinic HfO₂(-111), with 2.3 terminal OH and 2.3 bridging OH per nm²", "note": "0.8 per nm²; H partly bonded to the surface's Hf at 2.36 Å; its class is unchecked against measurements", "r²SCAN+rVV10": -0.47, "rev-vdW-DF2": -0.36, "RPBE-D3": -0.38, "HSE06-D3": -0.53, "ωB97M-V": -0.5}, {"member": "hydroxylated monoclinic HfO₂(-111), with 2.3 terminal OH, 2.3 bridging OH and 2.3 H₂O per nm²", "note": "0.8 per nm²; H partly bonded to the surface's Hf at 2.46 Å; its class is unchecked against measurements", "r²SCAN+rVV10": -0.38, "rev-vdW-DF2": -0.29, "RPBE-D3": -0.33, "HSE06-D3": -0.45, "ωB97M-V": -0.4}], "agreement": {"margin": 0.05, "all methods": {"on_each_member's_sign": {"agree": 5, "disagree": 0}, "on_each_pair's_order": {"agree": 6, "disagree": 0, "too_close_to_tell": 4}}, "rev-vdW-DF2 against r²SCAN+rVV10": {"on_each_member's_sign": {"agree": 5, "disagree": 0}, "on_each_pair's_order": {"agree": 8, "disagree": 0, "too_close_to_tell": 2}, "mean_difference": 0.084, "mean_absolute_difference_as_percent_of_the_mean_size": 22.8, "mean_absolute_difference_in_changes_between_members_as_percent_of_their_mean_size": 30.1}, "RPBE-D3 against r²SCAN+rVV10": {"on_each_member's_sign": {"agree": 5, "disagree": 0}, "on_each_pair's_order": {"agree": 6, "disagree": 0, "too_close_to_tell": 4}, "mean_difference": 0.076, "mean_absolute_difference_as_percent_of_the_mean_size": 23.9, "mean_absolute_difference_in_changes_between_members_as_percent_of_their_mean_size": 58.9}, "HSE06-D3 against r²SCAN+rVV10": {"on_each_member's_sign": {"agree": 5, "disagree": 0}, "on_each_pair's_order": {"agree": 9, "disagree": 0, "too_close_to_tell": 1}, "mean_difference": -0.07, "mean_absolute_difference_as_percent_of_the_mean_size": 19.0, "mean_absolute_difference_in_changes_between_members_as_percent_of_their_mean_size": 12.3}, "ωB97M-V against r²SCAN+rVV10": {"on_each_member's_sign": {"agree": 5, "disagree": 0}, "on_each_pair's_order": {"agree": 9, "disagree": 0, "too_close_to_tell": 1}, "mean_difference": -0.026, "mean_absolute_difference_as_percent_of_the_mean_size": 7.1, "mean_absolute_difference_in_changes_between_members_as_percent_of_their_mean_size": 6.8}}}]}